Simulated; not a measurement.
{"material": "Fm-3m ZrN(100) on Fd-3m Ge(100)", "family": "metals on semiconductors and insulators", "design": {"substrate": "Ge", "film": "ZrN", "fit": 1}, "method": "One abrupt interface between two stoichiometric slabs in vacuum, at 0 K, with the film strained to the substrate. Indices are on the axes of each space group's standard setting. Each crystal was relaxed beforehand in r²SCAN+rVV10 in VASP. The learned potential PET-MAD ranked its faces and endings, and with D3 chose the arrangement, and but for magnetic metals and some other magnets set the film's thinning and inner displacements and each slab's far face, which DFT holds as they are. r²SCAN+rVV10 in our DFT code (PAW, 480 eV, dipole correction) relaxed up to 6 Å on each side of the interface, and the same atoms of each slab alone, for up to three pairs of endings. The values are those of the pair with the highest work of separation less the cost of its two cuts, which is the potential's less what the bare slabs gain in DFT. Band edges are those of the unstrained bulk crystals in HSE06, plus any spin–orbit shift from r²SCAN in VASP, lined up by the atoms' potentials in each slab's middle, and followed to the interface along any field there.", "check_against_measurements": {"summary": "The barriers were compared with published measurements on 249 pairs, whatever face was measured and with a pair's two barriers related by its measured gap, and were 0.45 eV off for electrons and 0.53 for holes (root mean square), with the largest misses on wide gaps. Their differences between two substrates under one metal beat predicting none, though for electrons only narrowly without the gaps of over 5 eV, but those between two metals on one substrate didn't: they were 0.44 eV off against 0.38, though 70% of those measured at 0.2 eV or more had the right sign. The works were compared with those of 62 pairs, mostly from liquid drops on ceramics or glass and then raised by 28% (the median by which the solid metals' calculated surface energies exceed their liquids' measured surface tensions), and were 0.76 J/m² too high on average, most of all on nitrides, SiC and diamond, and their differences were worse than predicting none (1.04 against 0.54 J/m²). The dipole is unchecked. Where two metals' barriers were calculated to differ by 0.65 eV or more, the measured difference was typically a third of that, so a ranking of metals is the calculation's, and may not hold in real contacts. The 25 electron barriers that were calculated at 0.6 eV or less, with 1.5 eV or more for holes, were 0.5 eV too low on average. About a fifth of the library was added after this comparison: most of its magnets, ordered alloys and semimetals, every crystal of over 24 atoms, and those with Pr, Nd or a noble gas. Eleven electron barriers with those metals, seven of them Cr's, were then 0.77 eV off, or 0.43 without Cr on BN, which was 2.2 eV too low. Three more were stopped unfinished.", "properties": {"electron barrier": {"bar": "missed, with an error in a change of substrate of 0.63 eV, against a bar of 0.40 and 1.31 for predicting no change", "least_change_taken_as_resolved": "0.65 eV"}, "hole barrier": {"bar": "missed, with an error in a change of substrate of 0.80 eV, against a bar of 0.40 and 1.71 for predicting no change", "least_change_taken_as_resolved": "0.8 eV"}}, "failed": {"a barrier's change between two metals on one substrate": "an error of 0.44 eV, against a bar of 0.40 and 0.38 for predicting no change", "work of separation": "an error in a change of 1.04 J/m², against a bar of 0.45 and 0.54 for predicting no change"}}, "known_limit": "Against measurements of liquid metals on crystals with a gap, this method's works of separation did worse than predicting no change. They are those of ideal, clean faces, and can be many times the measured ones, above all on diamond, SiC and nitrides. Our DFT code often warns that a k-mesh, which is shifted off Γ, lacks the crystal's symmetry. For 107 bulk crystals with that warning, the HSE06 gaps were within 0.1 eV of VASP's. Its effect on the slabs is untested.", "warnings": ["Nothing tests how far the two crystals would react in time, or whether this interface could be grown. Other faces, endings or oxygen contents can give very different values."], "caution": "Some of these results are doubtful; see the notes after them.", "substrate": {"formula": "Ge", "space_group": "Fd-3m", "lattice_lengths_A": [5.658, 5.658, 5.658], "face": "(100)", "cells_in_the_ending": 1, "outer_planes_before_relaxing": "Ge, Ge at 1.4 Å, Ge at 2.8 Å", "hse06_gap_eV": 0.67, "r2scan_rvv10_gap_without_spin_orbit_coupling_eV": 0.44, "spin_orbit_coupling_included": true, "bare_ionisation_energy_eV": 4.46, "bare_electron_affinity_eV": 3.79}, "film": {"formula": "ZrN", "space_group": "Fm-3m", "lattice_lengths_A": [4.58, 4.58, 4.58], "face": "(100)", "cells_in_the_ending": 1, "outer_planes_before_relaxing": "ZrN, ZrN at 2.3 Å", "on_the_relaxed_bare_face": "each element's outermost atom lies at a depth of 0.0 Å for N and 0.2 Å for Zr", "note": "The lattice lengths are the unstrained crystal's, and the bare levels the strained film's.", "bare_work_function_eV": 2.07}, "fit": "8 cells of ZrN(100) on 5 of Ge(100), with [010] along [01-3], in 80.0 Å² and 186 atoms; the film is strained by −2.3% and −2.3% in the plane and +0.9% along its normal", "values": {"electron_barrier_eV": 0.87, "hole_barrier_eV": -0.2, "work_of_separation_J_per_m2": 1.77, "shortest_distance_across_A": 2.81, "interface_dipole_eV": -2.58}, "standard_errors": {"electron_barrier_eV": 0.2, "hole_barrier_eV": 0.2, "interface_dipole_eV": 0.2}, "definitions": {"electron_barrier_eV": "The substrate's conduction edge less the Fermi level.", "hole_barrier_eV": "The Fermi level less the substrate's valence edge.", "work_of_separation_J_per_m2": "The energy to part the interface into two relaxed slabs, with the film still strained.", "shortest_distance_across_A": "The shortest distance between an atom of the substrate and one of the film.", "interface_dipole_eV": "How far joining raises the film's levels against the substrate's, from where a common vacuum level puts them.", "standard_errors": "Rough allowances for tied endings, a field in a slab, charge in r²SCAN's bands or a semimetal's gap on the k-mesh. They aren't statistical, and leave out the method's own error."}, "search": ["the learned potential PET-MAD, with D3's dispersion, relaxed 32 placings, and has a work of separation of 1.53 J/m² for this one", "Ge ends, before relaxing and in one cell of its face, in Ge, Ge at 1.4 Å, Ge at 2.8 Å", "ZrN ends, before relaxing and in one cell of its face, in ZrN, ZrN at 2.3 Å", "the far face of Ge, away from the interface, is capped with hydrogen, which the count of atoms includes"], "other_endings": [], "bonding": "shortest distance across 2.81 Å (Zr–Ge, the film's atom first); contacts within 1.17 times their covalent radii and 0.7 Å of both atoms' shortest: Zr–Ge 12.5 per nm² at 2.81–3.23 Å", "structure": {"cell_A": [[4.001, 8.002, 0.0], [-8.002, 4.001, 0.0], [0.0, 0.0, 50.4]], "symbols": "Ge Ge Ge Ge Ge Ge Ge Ge Ge Ge Ge Ge Ge Ge Ge Ge H H Ge Ge Ge Ge Ge Ge Ge Ge Ge Ge Ge Ge Ge Ge Ge Ge H H Ge Ge Ge Ge Ge Ge Ge Ge Ge Ge Ge Ge Ge Ge Ge Ge H H Ge Ge Ge Ge Ge Ge Ge Ge Ge Ge Ge Ge Ge Ge Ge Ge H H Ge Ge Ge Ge Ge Ge Ge Ge Ge Ge Ge Ge Ge Ge Ge Ge H H Zr N Zr N Zr N Zr N Zr N Zr N Zr N Zr N Zr N Zr N Zr N Zr N Zr N Zr N Zr N Zr N Zr N Zr N Zr N Zr N Zr N Zr N Zr N Zr N Zr N Zr N Zr N Zr N Zr N Zr N Zr N Zr N Zr N Zr N Zr N Zr N Zr N Zr N Zr N Zr N Zr N Zr N Zr N Zr N Zr N Zr N Zr N Zr N", "substrate_atoms": 90, "positions_from_the_learned_potential_A": [[-4.0, 6.01, 7.93], [-4.0, 4.01, 9.31], [-2.0, 4.01, 10.72], [-2.0, 6.01, 12.14], [-4.0, 6.0, 13.56], [-4.0, 8.0, 14.97], [-2.0, 8.0, 16.38], [-2.0, 6.0, 17.8], [-4.0, 6.0, 19.21], [-4.0, 4.0, 20.63], [-2.0, 4.0, 22.04], [-2.0, 6.0, 23.46], [-4.01, 6.11, 24.88], [-4.01, 4.11, 26.22], [-2.02, 4.02, 27.65], [-1.38, 6.0, 28.99], [-2.81, 6.02, 6.99], [-5.19, 6.01, 6.99], [-4.0, 10.01, 7.93], [-4.0, 8.01, 9.31], [-2.0, 8.01, 10.72], [-2.0, 10.01, 12.14], [-4.0, 10.0, 13.56], [-4.0, 12.0, 14.97], [-6.0, 4.0, 16.38], [-2.0, 10.0, 17.8], [-4.0, 10.0, 19.21], [-4.0, 8.0, 20.63], [-2.0, 8.0, 22.04], [-2.0, 10.0, 23.46], [-4.02, 9.98, 24.94], [-4.03, 8.02, 26.47], [-1.86, 8.0, 27.65], [-1.44, 10.0, 29.02], [-2.81, 10.02, 6.99], [2.81, 6.01, 6.99], [0.01, 2.01, 7.93], [0.0, 0.01, 9.31], [-6.0, 4.01, 10.72], [-6.0, 6.01, 12.14], [-0.0, 2.0, 13.56], [-0.0, 4.0, 14.97], [-6.0, 8.0, 16.38], [-6.0, 6.0, 17.8], [0.0, 2.0, 19.21], [0.0, 0.0, 20.63], [-6.0, 4.0, 22.04], [-6.0, 6.0, 23.46], [0.0, 1.93, 24.88], [-4.0, 11.97, 26.38], [-5.94, 4.02, 27.71], [-6.15, 5.83, 29.35], [-6.81, 6.02, 6.99], [-1.19, 2.01, 6.99], [0.01, 6.01, 7.93], [0.0, 4.01, 9.31], [-6.0, 8.01, 10.72], [2.0, 6.01, 12.14], [-0.0, 6.0, 13.56], [-0.0, 8.0, 14.97], [2.0, 8.0, 16.38], [2.0, 6.0, 17.8], [0.0, 6.0, 19.21], [-0.0, 4.0, 20.63], [-6.0, 8.0, 22.04], [2.0, 6.0, 23.46], [0.01, 5.92, 24.86], [0.03, 3.9, 26.32], [1.91, 3.94, 27.96], [1.26, 6.11, 29.11], [1.19, 6.02, 6.99], [-1.19, 6.01, 6.99], [-4.0, 2.01, 7.93], [0.0, 8.01, 9.31], [2.0, 8.01, 10.72], [-2.0, 2.0, 12.14], [-0.0, 10.0, 13.56], [-4.0, 4.0, 14.97], [-2.0, 4.0, 16.38], [-2.0, 2.0, 17.8], [-4.0, 2.0, 19.21], [-0.0, 8.0, 20.63], [2.0, 8.0, 22.04], [-2.0, 2.0, 23.46], [-3.99, 2.06, 24.83], [0.0, 8.0, 26.11], [1.89, 8.02, 27.66], [-2.77, 2.06, 28.95], [-2.81, 2.02, 6.99], [-1.19, 10.01, 6.99], [-2.4, 4.56, 43.19], [-1.39, 6.56, 43.41], [-4.4, 5.56, 40.98], [-2.4, 4.56, 41.02], [-2.4, 4.56, 38.69], [-3.4, 2.56, 38.69], [-4.4, 5.56, 36.38], [-2.4, 4.56, 36.38], [-2.42, 4.55, 34.09], [-4.4, 5.57, 33.98], [-4.39, 5.58, 31.65], [-2.44, 4.52, 31.8], [-0.4, 8.56, 43.19], [-3.4, 2.56, 43.41], [-2.4, 9.56, 40.98], [-0.4, 8.56, 41.02], [-0.4, 8.56, 38.69], [-1.4, 6.56, 38.69], [-2.4, 9.56, 36.38], [-0.4, 8.56, 36.38], [-0.4, 8.55, 34.08], [-2.39, 9.56, 33.99], [-2.4, 9.57, 31.7], [-0.39, 8.5, 31.8], [-1.4, 1.56, 43.19], [-0.39, 3.56, 43.41], [-3.4, 2.55, 40.98], [-1.4, 1.56, 41.02], [-1.4, 1.56, 38.69], [1.6, 7.56, 38.69], [-3.4, 2.56, 36.38], [-1.4, 1.56, 36.38], [-1.41, 1.54, 34.09], [-3.4, 2.54, 33.99], [-3.42, 2.52, 31.62], [-1.38, 1.52, 31.84], [-6.4, 6.56, 43.19], [-5.4, 8.56, 43.41], [-0.4, 3.55, 40.98], [-6.4, 6.56, 41.02], [-6.4, 6.56, 38.69], [-7.4, 4.56, 38.69], [-0.4, 3.56, 36.38], [-6.4, 6.56, 36.38], [-6.39, 6.56, 34.1], [-0.41, 3.55, 33.99], [-0.42, 3.53, 31.77], [-6.41, 6.64, 31.91], [0.6, 5.56, 43.19], [1.61, 7.56, 43.41], [-1.4, 6.56, 40.98], [0.6, 5.56, 41.02], [0.6, 5.56, 38.69], [-0.4, 3.56, 38.69], [-1.4, 6.56, 36.38], [0.6, 5.56, 36.38], [0.6, 5.56, 34.1], [-1.41, 6.55, 34.02], [-1.39, 6.54, 31.72], [0.55, 5.51, 31.9], [-4.4, 10.56, 43.19], [-7.4, 4.56, 43.41], [1.6, 7.56, 40.98], [-4.4, 10.56, 41.02], [-4.4, 10.56, 38.69], [-5.4, 8.56, 38.69], [1.6, 7.56, 36.38], [-4.4, 10.56, 36.38], [-4.38, 10.57, 34.08], [1.61, 7.54, 33.97], [1.62, 7.54, 31.67], [-4.35, 10.59, 31.75], [-5.4, 3.56, 43.19], [-4.4, 5.56, 43.41], [-7.4, 4.56, 40.98], [-5.4, 3.56, 41.02], [-5.4, 3.56, 38.69], [-2.4, 9.56, 38.69], [-7.4, 4.56, 36.38], [-5.4, 3.56, 36.38], [-5.39, 3.55, 34.08], [-7.38, 4.57, 33.99], [-7.37, 4.59, 31.7], [-5.37, 3.57, 31.84], [-3.4, 7.56, 43.19], [-2.4, 9.56, 43.41], [-5.4, 8.56, 40.98], [-3.4, 7.56, 41.02], [-3.4, 7.56, 38.69], [-4.4, 5.56, 38.69], [-5.4, 8.56, 36.38], [-3.4, 7.56, 36.38], [-3.4, 7.57, 34.08], [-5.4, 8.57, 33.97], [-5.43, 8.59, 31.71], [-3.4, 7.58, 31.74]], "relaxed_positions_A": [[-4.0, 6.01, 7.93], [-4.0, 4.01, 9.31], [-2.0, 4.01, 10.72], [-2.0, 6.01, 12.14], [-4.0, 6.0, 13.56], [-4.0, 8.0, 14.97], [-2.0, 8.0, 16.38], [-2.0, 6.0, 17.8], [-4.0, 6.0, 19.21], [-4.0, 4.0, 20.63], [-2.0, 4.0, 22.04], [-2.0, 6.0, 23.46], [-3.99, 6.08, 24.87], [-3.99, 4.1, 26.25], [-2.02, 4.01, 27.74], [-1.19, 5.97, 29.04], [-2.81, 6.02, 6.99], [-5.19, 6.01, 6.99], [-4.0, 10.01, 7.93], [-4.0, 8.01, 9.31], [-2.0, 8.01, 10.72], [-2.0, 10.01, 12.14], [-4.0, 10.0, 13.56], [-4.0, 12.0, 14.97], [-6.0, 4.0, 16.38], [-2.0, 10.0, 17.8], [-4.0, 10.0, 19.21], [-4.0, 8.0, 20.63], [-2.0, 8.0, 22.04], [-2.0, 10.0, 23.46], [-4.01, 9.97, 24.92], [-4.01, 8.0, 26.42], [-1.89, 8.0, 27.72], [-1.49, 10.09, 28.99], [-2.81, 10.02, 6.99], [2.81, 6.01, 6.99], [0.01, 2.01, 7.93], [0.0, 0.01, 9.31], [-6.0, 4.01, 10.72], [-6.0, 6.01, 12.14], [0.0, 2.0, 13.56], [0.0, 4.0, 14.97], [-6.0, 8.0, 16.38], [-6.0, 6.0, 17.8], [0.0, 2.0, 19.21], [0.0, 0.0, 20.63], [-6.0, 4.0, 22.04], [-6.0, 6.0, 23.46], [-0.01, 1.95, 24.86], [-4.01, 11.99, 26.32], [-5.98, 4.07, 27.65], [-6.23, 5.92, 29.2], [-6.81, 6.02, 6.99], [-1.19, 2.01, 6.99], [0.01, 6.01, 7.93], [0.0, 4.01, 9.31], [-6.0, 8.01, 10.72], [2.0, 6.01, 12.14], [0.0, 6.0, 13.56], [0.0, 8.0, 14.97], [2.0, 8.0, 16.38], [2.0, 6.0, 17.8], [0.0, 6.0, 19.21], [0.0, 4.0, 20.63], [-6.0, 8.0, 22.04], [2.0, 6.0, 23.46], [-0.01, 5.93, 24.87], [-0.02, 3.9, 26.29], [1.92, 3.93, 27.8], [1.35, 6.03, 29.02], [1.19, 6.02, 6.99], [-1.19, 6.01, 6.99], [-4.0, 2.01, 7.93], [0.0, 8.01, 9.31], [2.0, 8.01, 10.72], [-2.0, 2.0, 12.14], [0.0, 10.0, 13.56], [-4.0, 4.0, 14.97], [-2.0, 4.0, 16.38], [-2.0, 2.0, 17.8], [-4.0, 2.0, 19.21], [0.0, 8.0, 20.63], [2.0, 8.0, 22.04], [-2.0, 2.0, 23.46], [-3.99, 2.06, 24.86], [-0.02, 8.0, 26.15], [1.89, 8.02, 27.65], [-2.9, 1.99, 28.98], [-2.81, 2.02, 6.99], [-1.19, 10.01, 6.99], [-2.65, 5.07, 43.12], [-1.64, 7.07, 43.35], [-4.65, 6.07, 40.92], [-2.65, 5.07, 40.95], [-2.65, 5.07, 38.63], [-3.65, 3.07, 38.63], [-4.65, 6.07, 36.32], [-2.65, 5.07, 36.32], [-2.66, 5.04, 34.01], [-4.65, 6.08, 33.88], [-4.64, 6.06, 31.59], [-2.72, 5.01, 31.75], [-0.65, 9.07, 43.12], [-3.64, 3.07, 43.35], [-2.65, 10.07, 40.92], [-0.65, 9.07, 40.95], [-0.65, 9.07, 38.63], [-1.65, 7.07, 38.63], [-2.65, 10.07, 36.32], [-0.65, 9.07, 36.32], [-0.62, 9.06, 34.0], [-2.64, 10.06, 33.89], [-2.62, 10.07, 31.59], [-0.61, 8.99, 31.78], [-1.65, 2.07, 43.12], [-0.64, 4.07, 43.35], [-3.65, 3.07, 40.92], [-1.65, 2.07, 40.95], [-1.65, 2.07, 38.63], [1.35, 8.07, 38.63], [-3.65, 3.07, 36.32], [-1.65, 2.07, 36.32], [-1.64, 2.06, 33.99], [-3.64, 3.05, 33.88], [-3.66, 3.0, 31.49], [-1.57, 2.06, 31.8], [-6.65, 7.07, 43.12], [-5.64, 9.07, 43.35], [-0.65, 4.07, 40.92], [-6.65, 7.07, 40.95], [-6.65, 7.07, 38.63], [-7.65, 5.07, 38.63], [-0.65, 4.07, 36.32], [-6.65, 7.07, 36.32], [-6.65, 7.09, 34.0], [-0.65, 4.08, 33.86], [-0.66, 4.11, 31.55], [-6.66, 7.17, 31.8], [0.36, 6.07, 43.12], [1.36, 8.07, 43.35], [-1.65, 7.07, 40.92], [0.36, 6.07, 40.95], [0.35, 6.07, 38.63], [-0.65, 4.07, 38.63], [-1.65, 7.07, 36.32], [0.35, 6.07, 36.32], [0.37, 6.09, 34.01], [-1.66, 7.06, 33.9], [-1.64, 7.04, 31.62], [0.36, 6.09, 31.87], [-4.65, 11.07, 43.12], [-7.64, 5.07, 43.35], [1.35, 8.07, 40.92], [-4.65, 11.07, 40.95], [-4.65, 11.07, 38.63], [-5.65, 9.07, 38.63], [1.35, 8.07, 36.32], [-4.65, 11.07, 36.32], [-4.63, 11.09, 34.01], [1.37, 8.07, 33.88], [1.38, 8.05, 31.39], [-4.6, 11.11, 31.7], [-5.65, 4.07, 43.12], [-4.64, 6.07, 43.35], [-7.65, 5.07, 40.92], [-5.65, 4.07, 40.95], [-5.65, 4.07, 38.63], [-2.65, 10.07, 38.63], [-7.65, 5.07, 36.32], [-5.65, 4.07, 36.32], [-5.64, 4.06, 34.01], [-7.62, 5.08, 33.89], [-7.61, 5.12, 31.55], [-5.63, 4.04, 31.8], [-3.65, 8.07, 43.12], [-2.64, 10.07, 43.35], [-5.65, 9.07, 40.92], [-3.65, 8.07, 40.95], [-3.65, 8.07, 38.63], [-4.65, 6.07, 38.63], [-5.65, 9.07, 36.32], [-3.65, 8.07, 36.32], [-3.65, 8.08, 34.02], [-5.63, 9.08, 33.89], [-5.66, 9.1, 31.58], [-3.65, 8.07, 31.68]], "largest_force_eV_per_A": 0.067}, "notes_on_the_results": {"warnings": ["The Fermi level has reached r²SCAN's own valence band, whose carriers hold it back, so the barriers are less sure. The edges are read just behind the relaxed atoms.", "A negative barrier's size isn't reliable, since the edges were corrected after the charge had settled, and the k-mesh misses the band's extremum. It means that there is little or no barrier, and that the other is about the gap.", "Alone, the slab of Ge has rearranged, moving an atom of Ge by 1.2 Å, much as in the joined cell. Its bare levels are that slab's, and the work is measured against it."]}, "run_times": ["structure search with the learned potential PET-MAD and D3 (186 atoms): 460 s on 16 vCPUs (AMD EPYC).", "r²SCAN+rVV10 potentials and edges of a bulk crystal in our DFT code (2 atoms): 3 s on 16 vCPUs (AMD EPYC).", "HSE06 band edges of a bulk crystal in our DFT code (2 atoms): 4 s on 16 vCPUs (AMD EPYC).", "r²SCAN+rVV10 relaxation of a slab in our DFT code, 3 runs (90 to 186 atoms): 82 to 1,355 s each on 16 vCPUs (AMD EPYC, Intel Xeon).", "r²SCAN+rVV10 single point of a slab in our DFT code (186 atoms): 334 s on 60 vCPUs (Intel Xeon).", "r²SCAN+rVV10 single point of a slab in our DFT code, 2 runs (90 to 96 atoms): 90 to 167 s each on 16 vCPUs (AMD EPYC, Intel Xeon)."]}